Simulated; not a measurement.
{"material": "P-62m TaN(10-11) on Pnma BaCO₃(101)", "family": "metals on semiconductors and insulators", "design": {"substrate": "BaCO3", "film": "TaN", "fit": 1}, "method": "One abrupt interface between two stoichiometric slabs in vacuum, at 0 K, with the film strained to the substrate. Indices are on the axes of each space group's standard setting. Each crystal was relaxed beforehand in r²SCAN+rVV10 in VASP. The learned potential PET-MAD ranked its faces and endings, and with D3 chose the arrangement, and but for magnetic metals and some other magnets set the film's thinning and inner displacements and each slab's far face, which DFT holds as they are. r²SCAN+rVV10 in our DFT code (PAW, 480 eV, dipole correction) relaxed up to 6 Å on each side of the interface, and the same atoms of each slab alone, for up to three pairs of endings. The values are those of the pair with the highest work of separation less the cost of its two cuts, which is the potential's less what the bare slabs gain in DFT. Band edges are those of the unstrained bulk crystals in HSE06, plus any spin–orbit shift from r²SCAN in VASP, lined up by the atoms' potentials in each slab's middle, and followed to the interface along any field there.", "check_against_measurements": {"summary": "The barriers were compared with published measurements on 249 pairs, whatever face was measured and with a pair's two barriers related by its measured gap, and were 0.45 eV off for electrons and 0.53 for holes (root mean square), with the largest misses on wide gaps. Their differences between two substrates under one metal beat predicting none, though for electrons only narrowly without the gaps of over 5 eV, but those between two metals on one substrate didn't: they were 0.44 eV off against 0.38, though 70% of those measured at 0.2 eV or more had the right sign. The works were compared with those of 62 pairs, mostly from liquid drops on ceramics or glass and then raised by 28% (the median by which the solid metals' calculated surface energies exceed their liquids' measured surface tensions), and were 0.76 J/m² too high on average, most of all on nitrides, SiC and diamond, and their differences were worse than predicting none (1.04 against 0.54 J/m²). The dipole is unchecked. Where two metals' barriers were calculated to differ by 0.65 eV or more, the measured difference was typically a third of that, so a ranking of metals is the calculation's, and may not hold in real contacts. The 25 electron barriers that were calculated at 0.6 eV or less, with 1.5 eV or more for holes, were 0.5 eV too low on average. About a fifth of the library was added after this comparison: most of its magnets, ordered alloys and semimetals, every crystal of over 24 atoms, and those with Pr, Nd or a noble gas. Eleven electron barriers with those metals, seven of them Cr's, were then 0.77 eV off, or 0.43 without Cr on BN, which was 2.2 eV too low. Three more were stopped unfinished.", "properties": {"electron barrier": {"bar": "missed, with an error in a change of substrate of 0.63 eV, against a bar of 0.40 and 1.31 for predicting no change", "least_change_taken_as_resolved": "0.65 eV"}, "hole barrier": {"bar": "missed, with an error in a change of substrate of 0.80 eV, against a bar of 0.40 and 1.71 for predicting no change", "least_change_taken_as_resolved": "0.8 eV"}}, "failed": {"a barrier's change between two metals on one substrate": "an error of 0.44 eV, against a bar of 0.40 and 0.38 for predicting no change", "work of separation": "an error in a change of 1.04 J/m², against a bar of 0.45 and 0.54 for predicting no change"}}, "known_limit": "Against measurements of liquid metals on crystals with a gap, this method's works of separation did worse than predicting no change. They are those of ideal, clean faces, and can be many times the measured ones, above all on diamond, SiC and nitrides.", "warnings": ["Nothing tests how far the two crystals would react in time, or whether this interface could be grown. Other faces, endings or oxygen contents can give very different values."], "substrate": {"formula": "BaCO3", "space_group": "Pnma", "lattice_lengths_A": [6.271, 5.323, 8.919], "face": "(101)", "cells_in_the_ending": 1, "outer_planes_before_relaxing": "O₂, BaC at 0.3 Å, O₃ at 0.9 Å, BaC at 1.2 Å", "on_the_relaxed_bare_face": "each element's outermost atom lies at a depth of 0.0 Å for O, 0.3 Å for C and 0.4 Å for Ba", "hse06_gap_eV": 6.26, "r2scan_rvv10_gap_without_spin_orbit_coupling_eV": 4.91, "spin_orbit_coupling_included": true, "bare_ionisation_energy_eV": 6.38, "bare_electron_affinity_eV": 0.12}, "film": {"formula": "TaN", "space_group": "P-62m", "lattice_lengths_A": [5.193, 5.193, 2.905], "face": "(10-11)", "cells_in_the_ending": 1, "outer_planes_before_relaxing": "N, Ta at 0.6 Å, TaN at 1.0 Å, Ta at 1.4 Å", "on_the_relaxed_bare_face": "each element's outermost atom lies at a depth of 0.0 Å for N and 0.5 Å for Ta", "note": "The lattice lengths are the unstrained crystal's, and the bare levels the strained film's.", "bare_work_function_eV": 4.03}, "fit": "2 cells of TaN(10-11) on 1 of BaCO₃(101), with [1-210] along [010], in 58.0 Å² and 140 atoms; the film is strained by +2.5% and +1.8% in the plane and −1.0% along its normal", "values": {"electron_barrier_eV": 1.54, "hole_barrier_eV": 4.73, "work_of_separation_J_per_m2": 1.18, "shortest_distance_across_A": 2.15, "interface_dipole_eV": 2.37}, "standard_errors": {}, "definitions": {"electron_barrier_eV": "The substrate's conduction edge less the Fermi level.", "hole_barrier_eV": "The Fermi level less the substrate's valence edge.", "work_of_separation_J_per_m2": "The energy to part the interface into two relaxed slabs, with the film still strained.", "shortest_distance_across_A": "The shortest distance between an atom of the substrate and one of the film.", "interface_dipole_eV": "How far joining raises the film's levels against the substrate's, from where a common vacuum level puts them."}, "search": ["the learned potential PET-MAD, with D3's dispersion, relaxed 32 placings, and has a work of separation of 1.32 J/m² for this one", "BaCO₃ ends, before relaxing and in one cell of its face, in O₂, BaC at 0.3 Å, O₃ at 0.9 Å, BaC at 1.2 Å", "TaN ends, before relaxing and in one cell of its face, in N, Ta at 0.6 Å, TaN at 1.0 Å, Ta at 1.4 Å"], "other_endings": [], "bonding": "shortest distance across 2.15 Å (Ta–O, the film's atom first); contacts within 1.17 times their covalent radii and 0.7 Å of both atoms' shortest: Ta–O 3.4 per nm² at 2.15–2.16 Å, N–Ba 5.2 per nm² at 2.77–3.24 Å, Ta–Ba 3.4 per nm² at 3.38–3.62 Å", "structure": {"cell_A": [[5.323, 0.0, 0.0], [0.0, 10.903, 0.0], [0.0, 0.0, 46.08]], "symbols": "O O Ba C O O O Ba C O O C Ba O O O C Ba O O O O Ba C O O O Ba C O O C Ba O O O C Ba O O O O Ba C O O O Ba C O O C Ba O O O C Ba O O O O Ba C O O O Ba C O O C Ba O O O C Ba O O N Ta Ta N Ta N N Ta Ta N Ta N N Ta Ta N Ta N N Ta Ta N Ta N N Ta Ta N Ta N N Ta Ta N Ta N N Ta Ta N Ta N N Ta Ta N Ta N N Ta Ta N Ta N N Ta Ta N Ta N", "substrate_atoms": 80, "positions_from_the_learned_potential_A": [[5.11, 10.7, 6.87], [2.86, 10.71, 6.86], [1.32, 2.09, 7.22], [3.98, 0.34, 7.16], [0.21, 4.52, 7.67], [2.44, 4.51, 7.69], [3.98, 1.5, 7.77], [1.33, 8.83, 7.96], [1.33, 5.09, 7.95], [1.33, 6.25, 8.54], [3.99, 8.29, 8.81], [3.99, 9.29, 9.61], [3.99, 5.66, 9.57], [1.33, 2.11, 9.84], [5.1, 9.82, 9.99], [2.87, 9.82, 9.98], [1.33, 3.22, 10.52], [3.99, 1.45, 10.55], [0.21, 3.75, 10.87], [2.45, 3.74, 10.87], [5.11, 7.01, 11.89], [2.87, 7.01, 11.89], [1.33, 9.32, 12.21], [3.99, 7.54, 12.26], [0.21, 0.95, 12.75], [2.45, 0.95, 12.75], [3.99, 8.63, 12.96], [1.33, 5.1, 13.07], [1.33, 1.48, 13.13], [1.33, 2.51, 13.91], [3.99, 4.62, 13.98], [3.99, 5.65, 14.76], [3.99, 2.04, 14.82], [1.33, 9.41, 14.93], [5.11, 6.18, 15.14], [2.87, 6.18, 15.14], [1.33, 10.49, 15.63], [3.99, 8.71, 15.68], [0.21, 0.12, 16.0], [2.45, 0.12, 16.0], [5.11, 3.4, 17.02], [2.87, 3.4, 17.02], [1.33, 5.72, 17.34], [3.99, 3.93, 17.39], [0.21, 8.25, 17.88], [2.45, 8.25, 17.88], [3.99, 5.02, 18.09], [1.33, 1.49, 18.2], [1.33, 8.78, 18.26], [1.33, 9.81, 19.04], [3.99, 1.01, 19.11], [3.99, 2.04, 19.89], [3.99, 9.33, 19.95], [1.33, 5.8, 20.06], [5.11, 2.57, 20.27], [2.87, 2.57, 20.27], [1.33, 6.89, 20.76], [3.99, 5.11, 20.81], [0.22, 7.41, 21.15], [2.45, 7.4, 21.17], [5.09, 10.62, 22.33], [2.86, 10.66, 22.19], [1.3, 2.11, 22.38], [3.96, 0.28, 22.6], [0.25, 4.65, 23.07], [2.49, 4.6, 23.11], [3.94, 1.4, 23.24], [1.38, 8.72, 23.33], [1.38, 5.14, 23.47], [1.39, 6.15, 24.28], [4.19, 8.27, 24.59], [3.93, 9.17, 25.46], [4.03, 5.69, 25.09], [1.25, 2.31, 25.11], [4.82, 9.41, 26.41], [2.86, 9.85, 25.41], [1.11, 3.25, 25.95], [3.69, 1.42, 25.86], [5.3, 3.66, 26.33], [2.21, 3.79, 26.46], [3.62, 2.81, 39.22], [2.65, 4.44, 38.63], [5.25, 6.78, 38.36], [3.25, 6.54, 38.46], [5.29, 3.13, 38.0], [0.94, 5.17, 37.52], [3.65, 4.29, 36.88], [2.6, 6.15, 36.38], [2.59, 2.76, 35.99], [0.53, 2.79, 35.98], [5.27, 4.89, 35.6], [0.99, 6.75, 35.04], [3.65, 5.9, 34.5], [5.27, 2.33, 33.96], [2.6, 4.41, 33.57], [0.53, 4.41, 33.56], [5.26, 6.51, 33.16], [3.65, 2.93, 32.63], [3.65, 7.53, 32.08], [5.27, 3.94, 31.54], [2.59, 6.05, 31.14], [0.53, 6.04, 31.16], [2.61, 2.67, 30.74], [3.67, 4.53, 30.23], [0.94, 3.67, 29.59], [5.27, 5.7, 29.15], [2.55, 7.48, 28.8], [3.26, 2.25, 28.73], [2.59, 4.42, 28.45], [3.62, 6.05, 27.86], [0.96, 8.26, 39.22], [5.31, 9.89, 38.63], [2.58, 1.33, 38.36], [0.59, 1.08, 38.46], [2.63, 8.58, 38.0], [3.6, 10.62, 37.52], [0.99, 9.74, 36.88], [5.26, 0.7, 36.38], [5.25, 8.22, 35.99], [3.19, 8.24, 35.98], [2.61, 10.34, 35.6], [3.65, 1.3, 35.04], [0.99, 0.44, 34.5], [2.61, 7.78, 33.96], [5.26, 9.86, 33.57], [3.19, 9.86, 33.56], [2.6, 1.05, 33.17], [0.98, 8.39, 32.63], [0.99, 2.08, 32.09], [2.6, 9.39, 31.53], [5.25, 0.58, 31.16], [3.19, 0.58, 31.16], [5.26, 8.13, 30.73], [0.99, 9.98, 30.22], [3.58, 9.11, 29.57], [2.58, 0.21, 29.16], [5.25, 2.01, 28.9], [0.57, 7.71, 28.71], [5.24, 9.85, 28.38], [0.94, 0.65, 27.88]], "relaxed_positions_A": [[5.11, 10.7, 6.87], [2.86, 10.71, 6.86], [1.32, 2.09, 7.22], [3.98, 0.34, 7.16], [0.21, 4.52, 7.67], [2.44, 4.51, 7.69], [3.98, 1.5, 7.77], [1.33, 8.83, 7.96], [1.33, 5.09, 7.95], [1.33, 6.25, 8.54], [3.99, 8.29, 8.81], [3.99, 9.29, 9.61], [3.99, 5.66, 9.57], [1.33, 2.11, 9.84], [5.1, 9.82, 9.99], [2.87, 9.82, 9.98], [1.33, 3.22, 10.52], [3.99, 1.45, 10.55], [0.21, 3.75, 10.87], [2.45, 3.74, 10.87], [5.11, 7.01, 11.89], [2.87, 7.01, 11.89], [1.33, 9.32, 12.21], [3.99, 7.54, 12.26], [0.21, 0.95, 12.75], [2.45, 0.95, 12.75], [3.99, 8.63, 12.96], [1.33, 5.1, 13.07], [1.33, 1.48, 13.13], [1.33, 2.51, 13.91], [3.99, 4.62, 13.98], [3.99, 5.65, 14.76], [3.99, 2.04, 14.82], [1.33, 9.41, 14.93], [5.11, 6.18, 15.14], [2.87, 6.18, 15.14], [1.33, 10.49, 15.63], [3.99, 8.71, 15.68], [0.21, 0.12, 16.0], [2.45, 0.12, 16.0], [5.11, 3.4, 17.02], [2.87, 3.4, 17.02], [1.33, 5.72, 17.34], [3.99, 3.93, 17.39], [0.21, 8.25, 17.88], [2.45, 8.25, 17.88], [3.99, 5.02, 18.09], [1.33, 1.49, 18.2], [1.33, 8.78, 18.26], [1.33, 9.81, 19.04], [3.99, 1.01, 19.11], [3.99, 2.04, 19.89], [3.99, 9.33, 19.95], [1.33, 5.8, 20.06], [5.11, 2.57, 20.27], [2.87, 2.57, 20.27], [1.33, 6.89, 20.76], [3.99, 5.11, 20.81], [0.22, 7.42, 21.12], [2.45, 7.4, 21.15], [5.1, 10.61, 22.24], [2.86, 10.65, 22.13], [1.31, 2.08, 22.42], [3.97, 0.27, 22.53], [0.26, 4.64, 22.99], [2.5, 4.59, 23.05], [3.96, 1.38, 23.17], [1.38, 8.73, 23.42], [1.38, 5.13, 23.39], [1.38, 6.16, 24.18], [4.17, 8.27, 24.47], [3.96, 9.19, 25.35], [4.04, 5.7, 25.13], [1.33, 2.22, 25.03], [4.9, 9.43, 26.23], [2.9, 9.88, 25.31], [1.17, 3.21, 25.82], [3.76, 1.4, 25.87], [5.34, 3.63, 26.13], [2.25, 3.76, 26.35], [3.55, 2.85, 39.16], [2.59, 4.48, 38.56], [5.18, 6.82, 38.3], [3.18, 6.58, 38.4], [5.23, 3.17, 37.94], [0.88, 5.21, 37.45], [3.59, 4.34, 36.82], [2.54, 6.2, 36.31], [2.52, 2.81, 35.93], [0.46, 2.84, 35.92], [5.21, 4.93, 35.53], [0.93, 6.8, 34.98], [3.59, 5.94, 34.44], [5.21, 2.37, 33.9], [2.53, 4.46, 33.5], [0.47, 4.46, 33.5], [5.2, 6.55, 33.1], [3.59, 2.97, 32.57], [3.58, 7.58, 32.03], [5.2, 3.99, 31.48], [2.52, 6.07, 31.11], [0.46, 6.08, 31.1], [2.55, 2.72, 30.69], [3.6, 4.57, 30.17], [0.9, 3.72, 29.58], [5.23, 5.71, 29.07], [2.5, 7.54, 28.75], [3.19, 2.27, 28.7], [2.53, 4.45, 28.37], [3.56, 6.09, 27.83], [0.89, 8.3, 39.16], [5.25, 9.94, 38.56], [2.52, 1.37, 38.3], [0.52, 1.13, 38.4], [2.57, 8.62, 37.94], [3.54, 10.66, 37.45], [0.92, 9.79, 36.82], [5.2, 0.75, 36.31], [5.18, 8.26, 35.93], [3.12, 8.29, 35.92], [2.55, 10.38, 35.53], [3.59, 1.34, 34.98], [0.93, 0.49, 34.44], [2.55, 7.82, 33.9], [5.19, 9.91, 33.5], [3.13, 9.91, 33.5], [2.54, 1.09, 33.1], [0.92, 8.42, 32.57], [0.93, 2.12, 32.04], [2.53, 9.43, 31.47], [5.19, 0.61, 31.13], [3.12, 0.61, 31.1], [5.2, 8.18, 30.68], [0.92, 10.01, 30.16], [3.56, 9.15, 29.56], [2.56, 0.22, 29.08], [5.2, 2.08, 28.85], [0.5, 7.72, 28.69], [5.19, 9.88, 28.32], [0.89, 0.68, 27.87]], "largest_force_eV_per_A": 0.087}, "run_times": ["structure search with the learned potential PET-MAD and D3 (140 atoms): 427 s on 16 vCPUs (AMD EPYC).", "r²SCAN+rVV10 potentials and edges of a bulk crystal in our DFT code (20 atoms): 6 s on 16 vCPUs (AMD EPYC).", "HSE06 band edges of a bulk crystal in our DFT code (20 atoms): 8 s on 16 vCPUs (AMD EPYC).", "r²SCAN+rVV10 relaxation of a slab in our DFT code, 3 runs (60 to 140 atoms): 59 to 794 s each on 16 vCPUs (AMD EPYC).", "r²SCAN+rVV10 single point of a slab in our DFT code, 3 runs (60 to 140 atoms): 48 to 257 s each on 16 vCPUs (AMD EPYC)."]}